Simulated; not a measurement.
{"title": "Diffusion of He through CoAl, as an interstitial", "series": ["He in intermetallic compounds, between the sites", "Light impurities in CoAl, between the sites"], "method": "Plane-wave PAW DFT in VASP 6.6.1, in a neutral periodic cell of the ideal crystal, of fixed size, with no spin–orbit coupling. The supercells have no spin, though PBEsol tested the guest's main structures for a moment. The learned potentials PET-MAD-S 1.6 and PET-OMAD-S 1.0 proposed structures and shaped the optimiser's steps, and give none of the values. r²SCAN relaxed them with quicker settings: a coarse 2×2×2 k-mesh, a smearing of 0.2 eV, a cutoff of 400 eV, and softer PAW datasets, some with fewer semicore shells. Those also gave the guest's force constants, by central differences with the host held still. Its final energies are single points at 500 eV, with the recommended or harder datasets, on a 5×5×5 mesh in the coarse mesh's density (Harris's energy), extrapolated from a smearing of 0.1 eV to none. For those each structure was given any symmetry that it had within 0.1 Å, and stretched to those datasets' lattice, which was relaxed at 800 eV. r²SCAN+rVV10, PBEsol and RPBE gave single points at those structures on the coarse mesh, stretched to each one's own lattice (for r²SCAN+rVV10 only to first order, by the pressure), and take r²SCAN's correction for the mesh and its force constants. Each relaxed its own gases and elements.", "search": "Between them the potentials found 10 forms and tried 80 paths. r²SCAN's runs on those that could matter numbered 11 for single points, 3 for relaxations and 5 for searches for saddles. Each new saddle that converged was followed down to its ends. Twenty random cases were searched again, harder and from another seed but with the same potentials. They gave no path that was over 0.02 eV (1%) lower. The guest may push out a host atom that stays near, but the crystal has no other defect. In a real film, grain boundaries are often much faster than the lattice.", "definitions": "A migration barrier is the highest saddle of the lowest path found on which the guest can travel without end in those directions, over its lowest form. Directions are on the conventional cell's three axes. The diffusivity is a lone interstitial's, from harmonic transition-state theory for each hop found, summed over the crystal's network of them. It counts only the guest's own vibrations, and leaves out the host's, tunnelling, recrossing, expansion, melting and changes of phase. The theory fails where a barrier is under a few kT, and an error of 0.1 eV is 0.75 decades at 400 °C. The activation energy and D₀ are those of the tangent to ln D against 1/kT. The permeability is the interstitials' steady flux times a film's thickness, with 1 bar of each named gas on one side and no guest on the other. It assumes a dilute solution, surfaces in equilibrium with the gases, and that no compound of the guest forms, so under a reactive gas it's only a coefficient, to be scaled down to the guest's real activity. A relaxation volume is the defect's swelling of the crystal at a fixed shape: the rise in the cell's pressure times its volume, over the bulk modulus for an even scaling of the perfect crystal. A free crystal's can differ much where the crystal is anisotropic or its atoms shift under pressure, and a small one even in sign. The strain energy is roughly what the even swelling would release, and hasn't been taken off.", "known_errors": "We found no sound measurement for this sort of guest and host, so these values are unchecked. In tests, a still finer mesh moved barriers by up to 0.04 eV (3%) in eight cases, harder datasets at 600 eV by up to 0.01 eV (1%) in six, and a self-consistent density by as much in five. The fine mesh's own correction can be 0.2 eV (about 10%), so the path that the coarse one chose may not be quite the lowest. The cell's size wasn't tested. Relaxation volumes come from the coarse mesh, and were up to 12% off for five interstitials, and probably about 20% for copper's vacancy, though one doubtful test gave 50%. A hop that seemed to lie well under the highest had only one single point, which can miss its top.", "doubts": ["In tests with spin in another program, r²SCAN gave this crystal moments, alone or around a vacancy, which are probably an error of that functional. These runs leave them out."], "host": {"name": "CoAl", "structure": "CsCl type", "space_group": "Pm-3m (221)", "r²SCAN lattice constants, Å": [2.822, 2.822, 2.822], "r²SCAN bulk modulus, under a uniform stretch with no relaxation, GPa": 198, "supercell": "108 sites, about 12 Å or more from their images", "formation energy, eV per atom": {"r²SCAN": -0.57, "r²SCAN+rVV10": -0.56, "PBEsol": -0.63, "RPBE": -0.58}, "r²SCAN mean Bader charges, e": {"Co": -2.05, "Al": 2.05}}, "traps": "In r²SCAN, the Al vacancy binds this guest by 3.84 eV. In r²SCAN, the Co vacancy binds this guest by 3.78 eV. With vacancies in equilibrium, r²SCAN has at most about 10^-20 of the guests as interstitials at 400 °C. So a measured diffusivity would be that much lower, unless the guest moves faster with vacancies, which wasn't calculated. Such traps lower the effective diffusivity, but not the steady permeation by interstitials.", "values": {"migration barrier in all three dimensions, eV": {"static": {"r²SCAN": 0.28, "r²SCAN+rVV10": 0.29, "PBEsol": 0.32, "RPBE": 0.2}, "with zero-point energies": {"r²SCAN": 0.27, "r²SCAN+rVV10": 0.28, "PBEsol": 0.3, "RPBE": 0.18}}, "agreement": "r²SCAN, r²SCAN+rVV10, PBEsol and RPBE put the lowest static barrier from 0.20 to 0.32 eV, a spread of 43% of r²SCAN's value. Only r²SCAN is at its own minimum and saddle, which may explain part of that.", "diffusivity": {"log₁₀ D, with D in m²/s": {"100 °C": {"r²SCAN": -10.0, "r²SCAN+rVV10": -10.2, "PBEsol": -10.4, "RPBE": -8.8}, "400 °C": {"r²SCAN": -8.2, "r²SCAN+rVV10": -8.3, "PBEsol": -8.4, "RPBE": -7.5}, "800 °C": {"r²SCAN": -7.4, "r²SCAN+rVV10": -7.4, "PBEsol": -7.5, "RPBE": -7.0}}, "activation energy at 400 °C, eV": {"r²SCAN": 0.3, "r²SCAN+rVV10": 0.31, "PBEsol": 0.33, "RPBE": 0.21}, "log₁₀ D₀ at 400 °C, with D₀ in m²/s": {"r²SCAN": -6.0, "r²SCAN+rVV10": -6.0, "PBEsol": -6.0, "RPBE": -6.0}}, "log₁₀ of the permeability, in atoms m⁻¹ s⁻¹": {"under He": {"100 °C": {"r²SCAN": -67.4, "r²SCAN+rVV10": -67.4, "PBEsol": -60.6, "RPBE": -62.6}, "400 °C": {"r²SCAN": -29.8, "r²SCAN+rVV10": -29.9, "PBEsol": -26.0, "RPBE": -27.2}, "800 °C": {"r²SCAN": -12.4, "r²SCAN+rVV10": -12.4, "PBEsol": -10.0, "RPBE": -10.7}}}}, "the lowest form, in r²SCAN": {"form": "The guest lies 1.41 Å from the nearest site, which is one of Co.", "guest's nearest atoms' distances, Å": {"Co": [1.62, 1.62]}, "guest's Bader charge, e": -0.22, "guest's Bader volume, Å³": 3.6, "quanta of the guest's vibrations, meV": [60, 60, 79], "relaxation volume, Å³": 8.6, "strain energy of the fixed cell, eV": 0.04, "atoms around the guest (x y z from it, Å)": "Co 0.00 0.00 1.62; Co 0.00 0.00 -1.62; Al -1.51 -1.51 0.00; Al 1.51 1.51 0.00; Al -1.51 1.51 0.00; Al 1.51 -1.51 0.00; Co -2.80 0.00 -1.41; Co 0.00 -2.80 -1.41; Co -2.80 0.00 1.41; Co 0.00 -2.80 1.41; Co 0.00 2.80 -1.41; Co 2.80 0.00 -1.41; Co 0.00 2.80 1.41; Co 2.80 0.00 1.41; Al -1.43 1.43 2.85; Al 1.43 -1.43 2.85; Al -1.43 -1.43 2.85; Al 1.43 1.43 -2.85; Al 1.43 -1.43 -2.85; Al -1.43 1.43 -2.85; Al 1.43 1.43 2.85; Al -1.43 -1.43 -2.85"}, "the highest saddle for travel in all three dimensions, in r²SCAN": {"on a hop in which": "the guest moves 1.99 Å", "form": "The guest lies 1.2 Å from the nearest site, which is one of Al.", "guest's nearest atoms' distances, Å": {"Al": [1.58], "Co": [1.59]}, "guest's Bader charge, e": -0.21, "guest's Bader volume, Å³": 3.6, "quanta of the guest's vibrations across the path, meV": [54, 111], "relaxation volume, Å³": 9.6, "strain energy of the fixed cell, eV": 0.05, "atoms around the guest (x y z from it, Å)": "Al 0.75 -1.07 -0.89; Co -1.05 0.76 0.92; Co 2.03 0.62 0.76; Al 0.58 2.08 -0.70; Co -0.86 0.61 -2.13; Al 0.57 -0.83 2.18; Co -0.85 -2.24 0.74; Al -2.27 -0.82 -0.68; Co 1.97 0.59 -2.08; Al 0.57 2.02 2.16; Co 1.97 -2.23 0.73; Al -2.27 2.02 -0.69; Co -0.85 -2.23 -2.10; Al -2.27 -0.83 2.16"}, "path": {"about": "These hops can be repeated without end, with any steps between forms that differ by under 0.35 Å, which are taken to have no barrier and aren't listed. Energies here are r²SCAN's with the quicker settings, which can be 0.1 eV or more off, over form A, which is the lowest. A form with no energy wasn't fully relaxed in DFT, and its shape may be a learned potential's.", "forms": {"A": {"energy, eV": 0.0, "form": "The guest lies 1.41 Å from the nearest site, which is one of Co.", "guest's nearest atoms' distances, Å": {"Co": [1.62, 1.62]}}}, "hops": [{"from": "A", "to": "A", "in which": "the guest moves 1.99 Å", "top, eV": 0.39}]}, "notes_on_the_results": {"doubts": ["With the quicker settings, which chose the path, r²SCAN's barrier was 0.39 eV."]}, "run_times": ["a perfect crystal, relaxed in r²SCAN in VASP, 4 runs (1 to 2 atoms): 50 to 189 s each on 32 vCPUs (AMD EPYC, Intel Xeon).", "a perfect crystal, relaxed in PBEsol in VASP, 3 runs (1 to 2 atoms): 21 to 140 s each on 32 vCPUs (AMD EPYC).", "a perfect crystal, relaxed in RPBE in VASP, 3 runs (1 to 2 atoms): 27 to 172 s each on 32 vCPUs (AMD EPYC).", "a perfect crystal, relaxed in r²SCAN+rVV10 in VASP, 3 runs (1 to 2 atoms): 52 to 237 s each on 32 vCPUs (AMD EPYC).", "a reference gas, relaxed in r²SCAN in VASP, with its vibrations (1 atoms): 48 s on 16 vCPUs (AMD EPYC).", "a reference gas, relaxed in PBEsol in VASP, with its vibrations (1 atoms): 33 s on 16 vCPUs (AMD EPYC).", "a reference gas, relaxed in RPBE in VASP, with its vibrations (1 atoms): 43 s on 16 vCPUs (AMD EPYC).", "a reference gas, relaxed in r²SCAN+rVV10 in VASP, with its vibrations (1 atoms): 65 s on 16 vCPUs (AMD EPYC).", "single points in r²SCAN and r²SCAN+rVV10 in VASP, with Bader charges by critic2, and r²SCAN's levels on the fine mesh, 4 runs (108 to 109 atoms): 1,360 to 9,294 s each on 32 vCPUs (AMD EPYC, Intel Xeon).", "a PBEsol single point in VASP, on the coarse mesh, 4 runs (108 to 109 atoms): 533 to 904 s each on 16 vCPUs (AMD EPYC, Intel Xeon).", "a RPBE single point in VASP, on the coarse mesh, 4 runs (108 to 109 atoms): 530 to 1,139 s each on 16 vCPUs (AMD EPYC, Intel Xeon).", "a search for forms and paths with the learned potential PET-MAD-S 1.6, which only proposes structures (109 atoms): 281 s on 8 vCPUs (AMD EPYC).", "a search for forms and paths with the learned potential PET-OMAD-S 1.0, which only proposes structures (109 atoms): 1,016 s on 8 vCPUs (Intel Xeon).", "the choice of the next runs, with any further paths from the learned potential PET-MAD-S 1.6, 5 runs: 2 to 4 s each on 4 vCPUs (AMD EPYC, Intel Xeon).", "a r²SCAN single point in VASP, to screen a proposed structure, 11 runs (109 atoms): 548 to 2,466 s each on 16 vCPUs (AMD EPYC, Intel Xeon).", "a r²SCAN relaxation in VASP, with the guest's force constants, 3 runs (109 atoms): 2,028 to 2,420 s each on 32 vCPUs (AMD EPYC).", "a r²SCAN search for a saddle in VASP, with the guest's force constants and a descent to its ends, 4 runs (109 atoms): 2,782 to 8,315 s each on 32 vCPUs (AMD EPYC, Intel Xeon).", "a r²SCAN search for a saddle in VASP, from an elastic band, with the guest's force constants and a descent to its ends (109 atoms): 9,237 s on 32 vCPUs (AMD EPYC).", "PBEsol single points in VASP, with and without spin, 2 runs (109 atoms): 1,674 to 2,011 s each on 16 vCPUs (AMD EPYC)."]}